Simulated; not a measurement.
{"material": "amorphous As₃₀Ge₁₉S₃₆.₂Se₁₄.₈", "family": "chalcogenide glasses", "design": {"Ge": 19, "As": 30, "Sb": 0, "Si": 0, "Ga": 0, "chalcogens": {"S": 71, "Se": 29}}, "nominal_atomic_percent": {"As": 30, "Ge": 19, "S": 36.21, "Se": 14.79}, "method": "One small cell of this glass, which a learned potential quenched from the melt. r²SCAN-D3 in the DFT code relaxed the atoms without spin, in a cell whose volume the potential had set, and HSE06 was run on the result. A gap lies between a cell's highest filled and lowest empty levels at Γ. The gap without tail states leaves about four orbitals per hundred atoms out of each band. The formation energy is from the elements' crystals, with no correction. The quench is many orders of magnitude faster than any real melt's, and the glass has no hydrogen or pores, so a deposited film may be denser or lighter. This composition may crystallise or unmix when it is really melted. In tests r²SCAN-D3 lowered the potential's resting cells by 20 to 75 meV/atom, so the potential's structures are approximate.", "check_against_measurements": "None of these values has been checked against measurements.", "atoms_in_the_cell": {"As": 24, "Ge": 15, "S": 29, "Se": 12}, "shows_crystalline_order": false, "formation_energy_ev_per_atom": -0.112, "r2scan_gap_ev": 1.298, "r2scan_gap_without_tail_states_ev": 1.845, "hse06_gap_ev": 1.737, "hse06_gap_without_tail_states_ev": 2.393, "relaxation": {"converged": true, "steps": 12, "energy_change_ev": -1.383, "largest_force_left_ev_per_angstrom": 0.05}, "structure_from_the_learned_potential": {"cubic_cell_side_angstrom": 13.167, "positions_angstrom": {"As": [[10.217, 10.752, 0.715], [4.991, 12.821, 8.539], [12.02, 4.57, 6.792], [9.084, 8.229, 4.656], [0.193, 0.094, 12.839], [0.977, 12.939, 9.441], [12.194, 12.271, 10.883], [10.713, 4.589, 10.331], [0.535, 11.043, 0.869], [8.377, 8.926, 6.974], [1.961, 10.667, 9.352], [0.276, 9.375, 8.009], [3.139, 3.562, 2.43], [12.224, 3.96, 12.165], [2.446, 10.042, 12.774], [11.794, 10.786, 4.649], [3.638, 10.986, 7.479], [12.215, 2.595, 10.078], [1.295, 8.083, 11.636], [3.571, 7.128, 11.044], [8.206, 11.381, 6.499], [11.516, 0.784, 7.18], [5.298, 2.294, 7.129], [2.196, 2.537, 6.5]], "Ge": [[5.94, 4.629, 6.457], [7.703, 0.398, 3.935], [8.886, 3.036, 12.91], [10.703, 11.625, 6.731], [2.3, 5.121, 13.13], [5.867, 4.481, 12.666], [9.316, 5.869, 5.399], [2.303, 4.832, 5.618], [8.33, 8.601, 12.901], [6.391, 10.598, 1.819], [5.69, 7.476, 8.477], [0.79, 10.377, 5.802], [6.21, 0.821, 0.565], [3.162, 10.16, 3.055], [10.485, 2.338, 4.718]], "S": [[1.604, 4.828, 3.508], [11.311, 8.579, 4.878], [2.821, 4.984, 10.982], [2.199, 12.118, 6.15], [4.159, 5.358, 1.261], [12.345, 1.128, 5.089], [4.276, 5.897, 5.624], [6.208, 8.499, 6.552], [0.774, 6.753, 0.218], [10.264, 5.855, 7.433], [5.897, 1.253, 2.698], [7.546, 4.168, 1.091], [10.981, 3.013, 0.567], [7.529, 4.619, 4.855], [7.868, 7.295, 11.13], [10.801, 0.874, 10.482], [9.368, 1.694, 2.95], [9.579, 1.945, 6.742], [3.309, 8.827, 1.271], [1.628, 3.173, 0.759], [8.684, 3.748, 10.795], [11.42, 10.326, 8.448], [5.237, 10.649, 3.751], [4.008, 1.922, 5.301], [3.486, 3.046, 8.292], [6.559, 8.621, 10.217], [6.605, 8.455, 1.131], [3.47, 7.408, 8.78], [10.277, 8.485, 0.843]], "Se": [[11.2, 4.671, 4.344], [8.725, 10.751, 12.012], [2.159, 0.34, 11.479], [5.324, 11.822, 0.091], [1.918, 12.107, 2.506], [8.57, 11.298, 2.572], [2.072, 8.746, 4.636], [6.719, 5.355, 8.546], [4.856, 2.22, 12.42], [8.379, 0.743, 12.843], [7.206, 11.98, 8.621], [0.691, 6.106, 6.832]]}}, "structure_relaxed_by_dft": {"cubic_cell_side_angstrom": 13.167, "positions_angstrom": {"As": [[9.874, 11.132, 0.79], [4.836, 12.494, 8.555], [12.002, 4.512, 6.699], [9.046, 8.185, 4.532], [0.357, 0.184, 12.766], [0.982, 12.882, 9.395], [12.221, 12.36, 10.895], [10.917, 4.621, 10.263], [0.482, 11.115, 0.711], [8.407, 8.816, 6.877], [1.793, 10.563, 9.276], [0.032, 9.341, 7.962], [3.194, 3.576, 2.614], [12.445, 3.952, 12.054], [2.455, 10.126, 12.721], [11.625, 10.75, 4.543], [3.393, 10.825, 7.349], [12.401, 2.586, 9.949], [1.308, 8.148, 11.62], [3.653, 7.313, 11.156], [8.103, 11.24, 6.339], [11.525, 0.759, 7.08], [5.255, 1.508, 7.321], [2.229, 2.376, 6.789]], "Ge": [[5.838, 4.281, 6.62], [7.584, 0.631, 3.903], [9.063, 3.101, 12.929], [10.569, 11.639, 6.632], [2.422, 5.183, 0.063], [5.996, 4.775, 12.77], [9.273, 5.83, 5.339], [2.399, 4.676, 5.886], [8.261, 8.771, 12.881], [6.108, 10.678, 1.763], [5.895, 7.418, 8.584], [0.588, 10.354, 5.765], [6.227, 1.004, 0.471], [2.933, 10.167, 3.084], [10.504, 2.278, 4.611]], "S": [[1.55, 4.562, 3.793], [11.258, 8.53, 4.915], [3.065, 5.1, 11.117], [1.992, 12.085, 6.036], [4.18, 5.399, 1.506], [12.402, 1.164, 4.976], [4.267, 5.845, 5.806], [6.187, 8.43, 6.616], [0.891, 6.791, 0.231], [10.311, 5.866, 7.356], [5.901, 1.458, 2.602], [7.837, 4.409, 1.03], [11.199, 3.012, 0.453], [7.577, 4.514, 4.977], [8.154, 7.264, 11.222], [10.897, 0.955, 10.336], [9.454, 1.602, 2.851], [9.636, 2.006, 6.647], [3.208, 8.9, 1.286], [1.752, 3.231, 0.862], [8.968, 3.676, 10.759], [11.248, 10.395, 8.403], [5.038, 10.602, 3.741], [3.892, 1.518, 5.484], [3.629, 2.542, 8.574], [7.167, 8.671, 10.012], [6.396, 8.599, 0.915], [3.671, 7.662, 8.942], [10.119, 8.873, 0.976]], "Se": [[11.212, 4.621, 4.262], [8.532, 10.937, 11.981], [2.273, 0.405, 11.321], [5.181, 12.048, 0.065], [1.748, 12.123, 2.497], [8.196, 11.428, 2.697], [1.853, 8.697, 4.609], [6.712, 5.267, 8.725], [5.171, 2.503, 12.189], [8.467, 0.803, 12.904], [7.133, 11.766, 8.518], [0.665, 6.028, 6.928]]}}, "run_times": ["a learned potential's quench at 0.5 K/ps in LAMMPS, 4 melts to a run, 4 runs (399 to 400 atoms): 4,673 to 6,244 s each on 4 vCPUs (AMD EPYC, Intel Xeon).", "a learned potential's quench of 6 small cells in LAMMPS (80 atoms): 325 s on 4 vCPUs (AMD EPYC).", "r²SCAN-D3 relaxation, 6 runs (79 to 81 atoms): 77 to 177 s each on 16 vCPUs (AMD EPYC, Intel Xeon).", "r²SCAN-D3 single point, 6 runs (79 to 81 atoms): 8 to 22 s each on 16 vCPUs (AMD EPYC, Intel Xeon).", "HSE06 single point, 6 runs (79 to 81 atoms): 23 to 53 s each on 16 vCPUs (AMD EPYC, Intel Xeon)."]}